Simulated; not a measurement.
{"material": "Cmcm SrSn(010) on P-31m CaSb₂O₆(10-11)", "family": "metals on semiconductors and insulators", "design": {"substrate": "CaSb2O6", "film": "SrSn", "fit": 1}, "method": "One abrupt interface between two stoichiometric slabs in vacuum, at 0 K, with the film strained to the substrate. Indices are on the axes of each space group's standard setting. Each crystal was relaxed beforehand in r²SCAN+rVV10 in VASP. The learned potential PET-MAD ranked its faces and endings, and with D3 chose the arrangement, and but for magnetic metals and some other magnets set the film's thinning and inner displacements and each slab's far face, which DFT holds as they are. r²SCAN+rVV10 in our DFT code (PAW, 480 eV, dipole correction) relaxed up to 6 Å on each side of the interface, and the same atoms of each slab alone, for up to three pairs of endings. The values are those of the pair with the highest work of separation less the cost of its two cuts, which is the potential's less what the bare slabs gain in DFT. Band edges are those of the unstrained bulk crystals in HSE06, plus any spin–orbit shift from r²SCAN in VASP, lined up by the atoms' potentials in each slab's middle, and followed to the interface along any field there.", "check_against_measurements": {"summary": "The barriers were compared with published measurements on 249 pairs, whatever face was measured and with a pair's two barriers related by its measured gap, and were 0.45 eV off for electrons and 0.53 for holes (root mean square), with the largest misses on wide gaps. Their differences between two substrates under one metal beat predicting none, though for electrons only narrowly without the gaps of over 5 eV, but those between two metals on one substrate didn't: they were 0.44 eV off against 0.38, though 70% of those measured at 0.2 eV or more had the right sign. The works were compared with those of 62 pairs, mostly from liquid drops on ceramics or glass and then raised by 28% (the median by which the solid metals' calculated surface energies exceed their liquids' measured surface tensions), and were 0.76 J/m² too high on average, most of all on nitrides, SiC and diamond, and their differences were worse than predicting none (1.04 against 0.54 J/m²). The dipole is unchecked. Where two metals' barriers were calculated to differ by 0.65 eV or more, the measured difference was typically a third of that, so a ranking of metals is the calculation's, and may not hold in real contacts. The 25 electron barriers that were calculated at 0.6 eV or less, with 1.5 eV or more for holes, were 0.5 eV too low on average. About a fifth of the library was added after this comparison: most of its magnets, ordered alloys and semimetals, every crystal of over 24 atoms, and those with Pr, Nd or a noble gas. Eleven electron barriers with those metals, seven of them Cr's, were then 0.77 eV off, or 0.43 without Cr on BN, which was 2.2 eV too low. Three more were stopped unfinished.", "properties": {"electron barrier": {"bar": "missed, with an error in a change of substrate of 0.63 eV, against a bar of 0.40 and 1.31 for predicting no change", "least_change_taken_as_resolved": "0.65 eV"}, "hole barrier": {"bar": "missed, with an error in a change of substrate of 0.80 eV, against a bar of 0.40 and 1.71 for predicting no change", "least_change_taken_as_resolved": "0.8 eV"}}, "failed": {"a barrier's change between two metals on one substrate": "an error of 0.44 eV, against a bar of 0.40 and 0.38 for predicting no change", "work of separation": "an error in a change of 1.04 J/m², against a bar of 0.45 and 0.54 for predicting no change"}}, "known_limit": "Against measurements of liquid metals on crystals with a gap, this method's works of separation did worse than predicting no change. They are those of ideal, clean faces, and can be many times the measured ones, above all on diamond, SiC and nitrides.", "warnings": ["Nothing tests how far the two crystals would react in time, or whether this interface could be grown. Other faces, endings or oxygen contents can give very different values."], "caution": "Some of these results are doubtful; see the notes after them.", "substrate": {"formula": "CaSb2O6", "space_group": "P-31m", "lattice_lengths_A": [5.253, 5.253, 4.989], "face": "(10-11)", "cells_in_the_ending": 1, "outer_planes_before_relaxing": "O₂, SbO at 0.8 Å, CaO at 1.3 Å, Sb at 1.7 Å", "on_the_relaxed_bare_face": "each element's outermost atom lies at a depth of 0.0 Å for O, 0.7 Å for Sb and 1.1 Å for Ca", "hse06_gap_eV": 4.8, "r2scan_rvv10_gap_without_spin_orbit_coupling_eV": 3.64, "spin_orbit_coupling_included": true, "bare_ionisation_energy_eV": 8.91, "bare_electron_affinity_eV": 4.11}, "film": {"formula": "SrSn", "space_group": "Cmcm", "lattice_lengths_A": [5.071, 12.067, 4.5], "face": "(010)", "cells_in_the_ending": 1, "outer_planes_before_relaxing": "Sr, Sn at 0.7 Å, Sn at 2.6 Å", "on_the_relaxed_bare_face": "each element's outermost atom lies at a depth of 0.0 Å for Sr and 0.5 Å for Sn", "note": "The lattice lengths are the unstrained crystal's, and the bare levels the strained film's.", "bare_work_function_eV": 2.16}, "fit": "3 cells of SrSn(010) on 2 of CaSb₂O₆(10-11), with [100] along [1-210], in 70.9 Å² and 132 atoms; the film is strained by +3.6% and +0.0% in the plane and −0.5% along its normal", "values": {"electron_barrier_eV": 1.52, "hole_barrier_eV": 3.29, "work_of_separation_J_per_m2": 1.79, "shortest_distance_across_A": 2.27, "interface_dipole_eV": -3.46}, "standard_errors": {}, "definitions": {"electron_barrier_eV": "The substrate's conduction edge less the Fermi level.", "hole_barrier_eV": "The Fermi level less the substrate's valence edge.", "work_of_separation_J_per_m2": "The energy to part the interface into two relaxed slabs, with the film still strained.", "shortest_distance_across_A": "The shortest distance between an atom of the substrate and one of the film.", "interface_dipole_eV": "How far joining raises the film's levels against the substrate's, from where a common vacuum level puts them."}, "search": ["the learned potential PET-MAD, with D3's dispersion, relaxed 32 placings, and has a work of separation of 1.67 J/m² for this one", "CaSb₂O₆ ends, before relaxing and in one cell of its face, in O₂, SbO at 0.8 Å, CaO at 1.3 Å, Sb at 1.7 Å", "SrSn ends, before relaxing and in one cell of its face, in Sr, Sn at 0.7 Å, Sn at 2.6 Å"], "other_endings": [], "bonding": "shortest distance across 2.27 Å (Sr–O, the film's atom first); contacts within 1.17 times their covalent radii and 0.7 Å of both atoms' shortest: Sr–O 11.3 per nm² at 2.27–2.54 Å", "structure": {"cell_A": [[5.253, 0.0, 0.0], [0.0, 13.504, 0.0], [0.0, 0.0, 44.8]], "symbols": "O O Sb O Ca O Sb O O O O Sb O Ca O Sb O O O O Sb O Ca O Sb O O O O Sb O Ca O Sb O O O O Sb O Ca O Sb O O O O Sb O Ca O Sb O O O O Sb O Ca O Sb O O O O Sb O Ca O Sb O O O O Sb O Ca O Sb O O O O Sb O Ca O Sb O O O O Sb O Ca O Sb O O O O Sb O Ca O Sb O O Sr Sn Sn Sr Sr Sn Sn Sr Sr Sn Sn Sr Sr Sn Sn Sr Sr Sn Sn Sr Sr Sn Sn Sr", "substrate_atoms": 108, "positions_from_the_learned_potential_A": [[3.7, 1.98, 6.95], [1.98, 5.96, 7.09], [5.18, 0.88, 7.68], [0.95, 2.65, 7.71], [0.15, 4.92, 8.08], [1.72, 0.29, 8.32], [2.63, 2.08, 8.59], [3.33, 3.91, 9.02], [4.25, 1.15, 9.38], [0.97, 5.02, 10.26], [1.9, 2.29, 10.45], [2.63, 4.1, 10.88], [3.59, 5.83, 11.16], [0.01, 1.25, 11.48], [4.29, 3.4, 11.74], [0.0, 5.13, 12.01], [3.32, 0.21, 12.39], [1.66, 4.22, 12.63], [0.97, 1.33, 13.63], [4.56, 5.35, 13.86], [2.63, 0.42, 14.25], [3.59, 2.14, 14.52], [2.63, 4.31, 14.81], [1.66, 6.47, 15.1], [0.0, 1.44, 15.37], [0.69, 3.27, 15.76], [1.66, 0.53, 15.99], [3.59, 4.4, 16.99], [4.56, 1.66, 17.23], [5.25, 3.49, 17.61], [0.97, 5.21, 17.88], [2.63, 0.62, 18.17], [1.66, 2.79, 18.46], [2.63, 4.51, 18.73], [3.32, 6.34, 19.12], [4.29, 3.6, 19.35], [3.59, 0.71, 20.35], [1.93, 4.72, 20.59], [2.63, 6.56, 20.95], [0.95, 1.53, 21.28], [0.1, 3.73, 21.77], [4.25, 5.88, 21.9], [2.62, 0.82, 22.09], [3.4, 2.6, 22.5], [1.62, 6.57, 22.66], [1.24, 3.73, 24.05], [2.01, 0.94, 23.95], [2.91, 2.73, 24.45], [3.93, 4.41, 24.67], [0.11, 13.18, 24.53], [4.47, 1.73, 25.09], [0.36, 3.89, 25.91], [1.22, 5.66, 26.08], [2.12, 2.61, 26.26], [1.07, 8.73, 6.95], [4.61, 12.71, 7.09], [2.56, 7.63, 7.68], [3.57, 9.4, 7.71], [2.78, 11.68, 8.08], [4.35, 7.04, 8.32], [0.01, 8.83, 8.59], [0.7, 10.66, 9.02], [1.62, 7.9, 9.38], [3.59, 11.77, 10.26], [4.52, 9.05, 10.45], [0.0, 10.85, 10.88], [0.96, 12.58, 11.16], [2.63, 8.0, 11.48], [1.66, 10.16, 11.74], [2.63, 11.88, 12.01], [0.69, 6.96, 12.39], [4.29, 10.97, 12.63], [3.59, 8.09, 13.63], [1.93, 12.1, 13.86], [5.25, 7.17, 14.25], [0.97, 8.9, 14.52], [5.25, 11.06, 14.81], [4.29, 13.23, 15.1], [2.63, 8.2, 15.37], [3.32, 10.02, 15.76], [4.29, 7.28, 15.99], [0.97, 11.15, 16.99], [1.93, 8.41, 17.23], [2.63, 10.24, 17.61], [3.59, 11.96, 17.88], [5.25, 7.37, 18.17], [4.29, 9.54, 18.46], [0.0, 11.26, 18.73], [0.69, 13.09, 19.12], [1.66, 10.35, 19.35], [0.97, 7.46, 20.35], [4.56, 11.48, 20.59], [5.25, 13.31, 20.94], [3.58, 8.3, 21.31], [2.68, 10.49, 21.61], [1.62, 12.6, 21.84], [0.01, 7.6, 22.13], [0.81, 9.37, 22.58], [4.23, 13.28, 22.63], [3.93, 10.56, 24.17], [4.67, 7.76, 24.04], [0.33, 9.5, 24.53], [1.33, 11.21, 24.75], [2.75, 6.37, 24.55], [1.88, 8.57, 25.32], [2.98, 10.69, 25.94], [4.16, 12.42, 26.42], [4.82, 9.5, 26.4], [2.77, 4.12, 37.85], [0.14, 6.38, 37.38], [0.13, 4.13, 35.41], [2.76, 6.37, 34.72], [0.15, 4.15, 31.92], [2.78, 6.36, 31.31], [2.82, 4.18, 29.44], [0.65, 7.49, 27.26], [2.77, 8.62, 37.85], [0.14, 10.88, 37.38], [0.13, 8.63, 35.41], [2.76, 10.87, 34.72], [0.19, 8.59, 31.87], [2.8, 10.81, 31.43], [2.9, 8.66, 29.54], [0.1, 11.2, 28.09], [2.77, 13.12, 37.85], [0.14, 1.87, 37.38], [0.13, 13.13, 35.41], [2.76, 1.87, 34.72], [0.04, 13.2, 31.97], [2.74, 1.97, 31.33], [2.58, 13.07, 29.77], [3.76, 1.26, 27.27]], "relaxed_positions_A": [[3.7, 1.98, 6.95], [1.98, 5.96, 7.09], [5.18, 0.88, 7.68], [0.95, 2.65, 7.71], [0.15, 4.92, 8.08], [1.72, 0.29, 8.32], [2.63, 2.08, 8.59], [3.33, 3.91, 9.02], [4.25, 1.15, 9.38], [0.97, 5.02, 10.26], [1.9, 2.29, 10.45], [2.63, 4.1, 10.88], [3.59, 5.83, 11.16], [0.01, 1.25, 11.48], [4.29, 3.4, 11.74], [0.0, 5.13, 12.01], [3.32, 0.21, 12.39], [1.66, 4.22, 12.63], [0.97, 1.33, 13.63], [4.56, 5.35, 13.86], [2.63, 0.42, 14.25], [3.59, 2.14, 14.52], [2.63, 4.31, 14.81], [1.66, 6.47, 15.1], [0.0, 1.44, 15.37], [0.69, 3.27, 15.76], [1.66, 0.53, 15.99], [3.59, 4.4, 16.99], [4.56, 1.66, 17.23], [5.25, 3.49, 17.61], [0.97, 5.21, 17.88], [2.63, 0.62, 18.17], [1.66, 2.79, 18.46], [2.63, 4.51, 18.73], [3.32, 6.34, 19.12], [4.29, 3.6, 19.35], [3.59, 0.71, 20.35], [1.93, 4.72, 20.59], [2.62, 6.56, 20.95], [0.95, 1.53, 21.28], [0.1, 3.73, 21.76], [4.24, 5.88, 21.9], [2.63, 0.83, 22.09], [3.4, 2.6, 22.49], [1.61, 6.57, 22.65], [1.25, 3.72, 24.04], [2.04, 0.93, 23.95], [2.92, 2.72, 24.44], [3.93, 4.4, 24.7], [0.13, 13.18, 24.52], [4.5, 1.75, 25.09], [0.38, 3.86, 25.88], [1.19, 5.64, 26.06], [2.11, 2.59, 26.24], [1.07, 8.73, 6.95], [4.61, 12.71, 7.09], [2.56, 7.63, 7.68], [3.57, 9.4, 7.71], [2.78, 11.68, 8.08], [4.35, 7.04, 8.32], [0.01, 8.83, 8.59], [0.7, 10.66, 9.02], [1.62, 7.9, 9.38], [3.59, 11.77, 10.26], [4.52, 9.05, 10.45], [0.0, 10.85, 10.88], [0.96, 12.58, 11.16], [2.63, 8.0, 11.48], [1.66, 10.16, 11.74], [2.63, 11.88, 12.01], [0.69, 6.96, 12.39], [4.29, 10.97, 12.63], [3.59, 8.09, 13.63], [1.93, 12.1, 13.86], [5.25, 7.17, 14.25], [0.97, 8.9, 14.52], [5.25, 11.06, 14.81], [4.29, 13.23, 15.1], [2.63, 8.2, 15.37], [3.32, 10.02, 15.76], [4.29, 7.28, 15.99], [0.97, 11.15, 16.99], [1.93, 8.41, 17.23], [2.63, 10.24, 17.61], [3.59, 11.96, 17.88], [5.25, 7.37, 18.17], [4.29, 9.54, 18.46], [0.0, 11.26, 18.73], [0.69, 13.09, 19.12], [1.66, 10.35, 19.35], [0.97, 7.46, 20.35], [4.56, 11.48, 20.59], [5.25, 13.31, 20.94], [3.58, 8.29, 21.3], [2.69, 10.5, 21.67], [1.62, 12.61, 21.84], [0.0, 7.6, 22.12], [0.8, 9.36, 22.56], [4.23, 13.28, 22.63], [3.92, 10.55, 24.13], [4.67, 7.75, 24.03], [0.33, 9.51, 24.51], [1.34, 11.21, 24.69], [2.74, 6.38, 24.56], [1.86, 8.57, 25.31], [2.98, 10.71, 25.9], [4.17, 12.42, 26.39], [4.8, 9.52, 26.37], [2.74, 4.12, 37.89], [0.11, 6.37, 37.42], [0.1, 4.12, 35.45], [2.73, 6.37, 34.76], [0.11, 4.13, 31.9], [2.76, 6.34, 31.37], [2.73, 4.17, 29.43], [0.58, 7.49, 27.22], [2.74, 8.62, 37.89], [0.11, 10.87, 37.42], [0.1, 8.62, 35.45], [2.73, 10.87, 34.76], [0.15, 8.56, 31.87], [2.73, 10.8, 31.47], [2.87, 8.63, 29.53], [0.09, 11.19, 28.1], [2.74, 13.12, 37.89], [0.11, 1.87, 37.42], [0.1, 13.12, 35.45], [2.73, 1.87, 34.76], [0.01, 13.18, 31.94], [2.71, 1.95, 31.38], [2.54, 13.06, 29.74], [3.79, 1.25, 27.28]], "largest_force_eV_per_A": 0.068}, "notes_on_the_results": {"warnings": ["The joined cell has rearranged, moving an atom of Sr in SrSn by 2.3 Å, and another search could end elsewhere.", "The crystals have begun to react or mix, and the values include that. These atoms have lost at least half of their shortest bonds to their own crystal, and are bonded to the other: 2 Sr of SrSn (from Sn to O)."]}, "run_times": ["structure search with the learned potential PET-MAD and D3 (132 atoms): 345 s on 16 vCPUs (AMD EPYC).", "r²SCAN+rVV10 potentials and edges of a bulk crystal in our DFT code (9 atoms): 4 s on 16 vCPUs (AMD EPYC).", "HSE06 band edges of a bulk crystal in our DFT code (9 atoms): 10 s on 16 vCPUs (AMD EPYC).", "r²SCAN+rVV10 relaxation of a slab in our DFT code, 3 runs (24 to 132 atoms): 22 to 470 s each on 16 vCPUs (Intel Xeon).", "r²SCAN+rVV10 single point of a slab in our DFT code, 2 runs (108 to 132 atoms): 195 to 226 s each on 16 vCPUs (AMD EPYC, Intel Xeon).", "r²SCAN+rVV10 single point of a slab in our DFT code (24 atoms): 83 s on 16 vCPUs (Intel Xeon)."]}